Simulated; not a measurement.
{"solid": "Zr3O", "about": "A crystal that was calculated as a possible film or rival in conductors' atomic layer deposition. It may be unstable, or no solid at these temperatures. It was relaxed from 3 structures of databases, of which the lowest goes on, with no shaking. No other forms were searched, so this needn't be the lowest or the usual one.", "method": "Plane-wave PAW DFT, with no Hubbard U or spin–orbit coupling. rev-vdW-DF2 made the structures, and the other functionals are single points on those. Each energy had a search for lower electronic states, and is extrapolated to no smearing. optB88-vdW is close kin to rev-vdW-DF2, so their agreement shows little, and RPBE has no dispersion, which leaves layered and molecular crystals strained or unbound. Every functional's thermal terms come from rev-vdW-DF2's harmonic phonons (by phonopy), at a fixed volume, with no electronic, magnetic or configurational entropy. Melting, sublimation and other changes of phase are ignored.", "lab_check": "This sort of solid hasn't been checked against measurements here.", "formation_in_eV_an_atom": {"from": "solid Zr and O₂ as an ideal gas at 1 bar", "static_energy": {"rev-vdW-DF2": -1.491, "r²SCAN+rVV10": -1.569, "optB88-vdW": -1.515, "RPBE": -1.289}, "agreement_on_that": "The methods agree on the sign, and range over 0.28 eV an atom, or 19% of their mean.", "enthalpy_at_298_K": {"rev-vdW-DF2": -1.487, "r²SCAN+rVV10": -1.566, "optB88-vdW": -1.511, "RPBE": -1.286}, "free_energy_at_200_°C": {"rev-vdW-DF2": -1.352, "r²SCAN+rVV10": -1.431, "optB88-vdW": -1.376, "RPBE": -1.151}, "free_energy_at_300_°C": {"rev-vdW-DF2": -1.324, "r²SCAN+rVV10": -1.403, "optB88-vdW": -1.348, "RPBE": -1.123}, "free_energy_at_400_°C": {"rev-vdW-DF2": -1.296, "r²SCAN+rVV10": -1.375, "optB88-vdW": -1.321, "RPBE": -1.095}}, "in_rev-vdW-DF2": {"space_group": "R-3c (167)", "volume_in_Å³_an_atom": 17.77, "shortest_distances_in_Å": {"O–Zr": 2.263, "Zr–Zr": 3.186}, "structure": {"cell": {"a_Å": 6.115, "b_Å": 6.115, "c_Å": 6.115, "alpha": 54.82, "beta": 54.82, "gamma": 54.82}, "fractional_positions": "Zr 0.5906 0.9094 0.2500; Zr 0.2500 0.5906 0.9094; Zr 0.9094 0.2500 0.5906; Zr 0.4094 0.0906 0.7500; Zr 0.7500 0.4094 0.0906; Zr 0.0906 0.7500 0.4094; O 0.0000 0.0000 0.0000; O 0.5000 0.5000 0.5000"}, "other_forms": [{"space_group": "R32 (155)", "higher_by_eV_an_atom": 0.0}, {"space_group": "P6_322 (182)", "higher_by_eV_an_atom": 0.005}], "phonons": {"atoms_in_the_supercell": 32, "highest_in_cm⁻¹_with_no_LO–TO_splitting": 441, "zero_point_energy_in_eV_an_atom": 0.042, "entropy_at_298_K_in_J/K_a_mole_of_formula_units": 110.1}}, "run_times": ["rev-vdW-DF2 relaxation of a crystal, 3 runs (8 to 16 atoms): 25 to 39 s each on 16 vCPUs (AMD EPYC, Intel Xeon).", "rev-vdW-DF2 single point, with a search for lower electronic states, 3 runs (8 to 16 atoms): 22 to 97 s each on 16 vCPUs (AMD EPYC, Intel Xeon).", "r²SCAN+rVV10 single point, with a search for lower electronic states (8 atoms): 34 s on 16 vCPUs (AMD EPYC).", "optB88-vdW single point, with a search for lower electronic states (8 atoms): 21 s on 16 vCPUs (AMD EPYC).", "RPBE single point, with a search for lower electronic states (8 atoms): 50 s on 16 vCPUs (Intel Xeon).", "rev-vdW-DF2 forces for phonopy's finite displacements, in the DFT code (32 atoms): 235 s on 16 vCPUs (Intel Xeon)."]}